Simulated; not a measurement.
{"formula": "La7Ni2Te2", "space_group": "Imm2", "property": "a calculation that gave no result", "of": {"calculation": "the spins' linear response", "settings": {"transition": "Curie", "functional": "r2SCAN"}}, "method": {"name": "the spins' linear response, for the crystal as relaxed in r²SCAN", "program": "dft"}, "notes": ["The remaining notes are on the crystal's structure and ground state.", "r²SCAN can give a metal moments that are too large, or that the real one lacks, and can choose the wrong order."], "structure": {"cell": {"a": 4.052, "b": 16.582, "c": 10.178}, "sites": [["La", "2a", 0, 0, 0], ["La", "4d", 0, 0.131, 0.4156], ["La", "4d", 0, 0.3143, 0.607], ["La", "4d", 0, 0.3506, 0.2628], ["Ni", "4d", 0, 0.2399, 0.9283], ["Te", "2a", 0, 0, 0.6691], ["Te", "2b", 0, 0.5, 0.7588]], "relaxed_in": "r²SCAN", "starting_structure": "a guess, made by putting other elements into another crystal's structure, and relaxing or resizing it with learned potentials"}, "ground_state": {"method": "r²SCAN", "program": "dft", "energy_above_hull_meV_per_atom": 59, "magnetic_order": "ferrimagnetic", "kind_of_order_is_decided_in_this_method": false}, "notes_on_the_results": {"notes": ["The calculation in r²SCAN gave no ordering temperature. The response couldn't be completed, as happens where a moment dies on the finer mesh or the state is unstable, so there are no values."]}, "run_times": {"this_calculation": ["r²SCAN single point (11 atoms, 40 k-points, spin-polarised, light settings): 52 s on 4 vCPUs (Intel Xeon).", "r²SCAN single point with exchange couplings, stopped by an error (11 atoms, 375 k-points, spin-polarised): 19 min on 16 vCPUs (Intel Xeon).", "Together these used 5.1 vCPU-hours."]}}